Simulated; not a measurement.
{"material": "Pm-3m LuMg(111) on P-3m1 Ba₅Ta₄O₁₅(0001)", "family": "metals on semiconductors and insulators", "design": {"substrate": "Ba5Ta4O15", "film": "LuMg", "fit": 1}, "method": "One abrupt interface between two stoichiometric slabs in vacuum, at 0 K, with the film strained to the substrate. Indices are on the axes of each space group's standard setting. Each crystal was relaxed beforehand in r²SCAN+rVV10 in VASP. The learned potential PET-MAD ranked its faces and endings, and with D3 chose the arrangement, and but for magnetic metals and some other magnets set the film's thinning and inner displacements and each slab's far face, which DFT holds as they are. r²SCAN+rVV10 in our DFT code (PAW, 480 eV, dipole correction) relaxed up to 6 Å on each side of the interface, and the same atoms of each slab alone, for up to three pairs of endings. The values are those of the pair with the highest work of separation less the cost of its two cuts, which is the potential's less what the bare slabs gain in DFT. Band edges are those of the unstrained bulk crystals in HSE06, plus any spin–orbit shift from r²SCAN in VASP, lined up by the atoms' potentials in each slab's middle, and followed to the interface along any field there.", "check_against_measurements": {"summary": "The barriers were compared with published measurements on 249 pairs, whatever face was measured and with a pair's two barriers related by its measured gap, and were 0.45 eV off for electrons and 0.53 for holes (root mean square), with the largest misses on wide gaps. Their differences between two substrates under one metal beat predicting none, though for electrons only narrowly without the gaps of over 5 eV, but those between two metals on one substrate didn't: they were 0.44 eV off against 0.38, though 70% of those measured at 0.2 eV or more had the right sign. The works were compared with those of 62 pairs, mostly from liquid drops on ceramics or glass and then raised by 28% (the median by which the solid metals' calculated surface energies exceed their liquids' measured surface tensions), and were 0.76 J/m² too high on average, most of all on nitrides, SiC and diamond, and their differences were worse than predicting none (1.04 against 0.54 J/m²). The dipole is unchecked. Where two metals' barriers were calculated to differ by 0.65 eV or more, the measured difference was typically a third of that, so a ranking of metals is the calculation's, and may not hold in real contacts. The 25 electron barriers that were calculated at 0.6 eV or less, with 1.5 eV or more for holes, were 0.5 eV too low on average. About a fifth of the library was added after this comparison: most of its magnets, ordered alloys and semimetals, every crystal of over 24 atoms, and those with Pr, Nd or a noble gas. Eleven electron barriers with those metals, seven of them Cr's, were then 0.77 eV off, or 0.43 without Cr on BN, which was 2.2 eV too low. Three more were stopped unfinished.", "properties": {"electron barrier": {"bar": "missed, with an error in a change of substrate of 0.63 eV, against a bar of 0.40 and 1.31 for predicting no change", "least_change_taken_as_resolved": "0.65 eV"}, "hole barrier": {"bar": "missed, with an error in a change of substrate of 0.80 eV, against a bar of 0.40 and 1.71 for predicting no change", "least_change_taken_as_resolved": "0.8 eV"}}, "failed": {"a barrier's change between two metals on one substrate": "an error of 0.44 eV, against a bar of 0.40 and 0.38 for predicting no change", "work of separation": "an error in a change of 1.04 J/m², against a bar of 0.45 and 0.54 for predicting no change"}}, "known_limit": "Against measurements of liquid metals on crystals with a gap, this method's works of separation did worse than predicting no change. They are those of ideal, clean faces, and can be many times the measured ones, above all on diamond, SiC and nitrides. Where our DFT code holds a lanthanide's 4f shell in the core, it uses pslibrary's PAW files with an added f projector. That projector was set by agreement with VASP, so a repeat in VASP isn't wholly independent.", "warnings": ["The 4f electrons of Lu are held in the core, as for a trivalent atom, by pslibrary's PAW files with an added f projector that was set by agreement with VASP.", "Nothing tests how far the two crystals would react in time, or whether this interface could be grown. Other faces, endings or oxygen contents can give very different values."], "caution": "Some of these results are doubtful; see the notes after them.", "substrate": {"formula": "Ba5Ta4O15", "space_group": "P-3m1", "lattice_lengths_A": [5.779, 5.779, 11.782], "face": "(0001)", "cells_in_the_ending": 1, "outer_planes_before_relaxing": "Ba, O₃ at 0.5 Å, Ta at 1.4 Å, BaO₃ at 2.8 Å", "on_the_relaxed_bare_face": "each element's outermost atom lies at a depth of 0.0 Å for Ba, 0.3 Å for O and 1.2 Å for Ta", "hse06_gap_eV": 4.35, "r2scan_rvv10_gap_without_spin_orbit_coupling_eV": 3.53, "spin_orbit_coupling_included": true, "bare_ionisation_energy_eV": 5.79, "bare_electron_affinity_eV": 1.45}, "film": {"formula": "LuMg", "space_group": "Pm-3m", "lattice_lengths_A": [3.71, 3.71, 3.71], "face": "(111)", "cells_in_the_ending": 1, "outer_planes_before_relaxing": "Lu, Mg at 1.1 Å, Lu at 2.1 Å", "on_the_relaxed_bare_face": "each element's outermost atom lies at a depth of 0.0 Å for Lu and 1.1 Å for Mg", "note": "The lattice lengths are the unstrained crystal's, and the bare levels the strained film's.", "bare_work_function_eV": 2.76}, "fit": "4 cells of LuMg(111) on 3 of Ba₅Ta₄O₁₅(0001), with [1-10] along [1-100], in 86.8 Å² and 192 atoms; the film is strained by −4.6% and −4.6% in the plane and +2.0% along its normal", "values": {"electron_barrier_eV": 0.52, "hole_barrier_eV": 3.83, "work_of_separation_J_per_m2": 2.13, "shortest_distance_across_A": 2.09, "interface_dipole_eV": 0.79}, "standard_errors": {}, "definitions": {"electron_barrier_eV": "The substrate's conduction edge less the Fermi level.", "hole_barrier_eV": "The Fermi level less the substrate's valence edge.", "work_of_separation_J_per_m2": "The energy to part the interface into two relaxed slabs, with the film still strained.", "shortest_distance_across_A": "The shortest distance between an atom of the substrate and one of the film.", "interface_dipole_eV": "How far joining raises the film's levels against the substrate's, from where a common vacuum level puts them."}, "search": ["the learned potential PET-MAD, with D3's dispersion, relaxed 32 placings of 2 pairs of endings, and has a work of separation of 2.03 J/m² for this one", "Ba₅Ta₄O₁₅ ends, before relaxing and in one cell of its face, in Ba, O₃ at 0.5 Å, Ta at 1.4 Å, BaO₃ at 2.8 Å", "LuMg ends, before relaxing and in one cell of its face, in Lu, Mg at 1.1 Å, Lu at 2.1 Å"], "other_endings": ["in the same DFT with LuMg ending in Mg, Lu at 1.1 Å, Mg at 2.1 Å, which ranks 0.49 J/m² behind: electron barrier 0.52 eV, hole barrier 3.83 eV, dipole +1.88 eV and work of separation 1.63 J/m², with a bare work function of 3.85 eV for LuMg and Mg–O nearest across (its joined cell's furthest atom, of Lu, moved 3.25 Å; less sure, for a rearranged joined cell and the start of a reaction or of mixing)"], "bonding": "shortest distance across 2.09 Å (Lu–O, the film's atom first); contacts within 1.17 times their covalent radii and 0.7 Å of both atoms' shortest: Lu–O 13.8 per nm² at 2.09–2.36 Å, Mg–Ba 3.5 per nm² at 3.77–3.80 Å", "structure": {"cell_A": [[0.0, 10.01, 0.0], [-8.668, -5.005, 0.0], [0.0, 0.0, 50.4]], "symbols": "Ba O O O Ta Ba O O O Ta Ba O O O Ta O O O Ba Ta O O O Ba Ba O O O Ta Ba O O O Ta Ba O O O Ta O O O Ba Ta O O O Ba Ba O O O Ta Ba O O O Ta Ba O O O Ta O O O Ba Ta O O O Ba Ba O O O Ta Ba O O O Ta Ba O O O Ta O O O Ba Ta O O O Ba Ba O O O Ta Ba O O O Ta Ba O O O Ta O O O Ba Ta O O O Ba Ba O O O Ta Ba O O O Ta Ba O O O Ta O O O Ba Ta O O O Ba Mg Lu Mg Lu Mg Lu Mg Lu Mg Lu Mg Lu Mg Lu Mg Lu Mg Lu Mg Lu Mg Lu Mg Lu Mg Lu Mg Lu Mg Lu Mg Lu Mg Lu Mg Lu Mg Lu Mg Lu Mg Lu Mg Lu Mg Lu Mg Lu", "substrate_atoms": 144, "positions_from_the_learned_potential_A": [[-5.78, 3.34, 7.55], [-2.89, 3.37, 7.87], [-4.37, 0.82, 7.87], [-1.42, 0.81, 7.87], [-5.78, 0.0, 8.72], [-2.89, 1.67, 9.88], [-5.78, 1.7, 10.19], [-4.36, 4.15, 10.19], [-7.19, 4.15, 10.18], [-5.78, 3.34, 11.23], [-5.78, -0.0, 12.45], [-7.22, 2.5, 12.45], [-4.33, 2.5, 12.45], [-5.78, 5.0, 12.45], [-2.89, 1.67, 13.68], [-2.89, 3.32, 14.71], [-4.32, 0.84, 14.71], [-1.46, 0.84, 14.71], [-5.78, 3.34, 14.95], [-5.78, -0.0, 16.15], [-5.78, 1.64, 17.01], [-4.31, 4.18, 17.01], [-7.24, 4.18, 17.01], [-2.89, 1.67, 17.54], [-5.78, 3.34, 19.15], [-2.89, 3.36, 19.68], [-4.36, 0.82, 19.68], [-1.42, 0.82, 19.68], [-5.78, -0.0, 20.53], [-2.89, 1.67, 21.74], [-5.78, 1.68, 21.98], [-4.35, 4.16, 21.98], [-7.21, 4.16, 21.98], [-5.78, 3.34, 23.01], [-5.78, -0.0, 24.24], [-7.22, 2.5, 24.24], [-4.33, 2.5, 24.24], [-5.78, 5.0, 24.24], [-2.89, 1.67, 25.39], [-2.89, 3.33, 26.56], [-4.33, 0.84, 26.53], [-1.46, 0.84, 26.59], [-5.77, 3.34, 26.58], [-5.78, -0.0, 27.76], [-5.78, 1.64, 28.8], [-4.32, 4.18, 28.85], [-7.29, 4.19, 29.06], [-2.89, 1.65, 28.94], [-8.67, -1.66, 7.55], [-5.78, -1.63, 7.87], [-7.26, -4.18, 7.87], [-4.31, 5.81, 7.87], [-0.0, 0.0, 8.72], [-5.78, -3.34, 9.88], [-0.0, 1.7, 10.19], [-7.25, -0.85, 10.19], [-1.41, 4.15, 10.18], [-0.0, 3.34, 11.23], [0.0, 0.0, 12.45], [-1.44, 2.5, 12.45], [-7.22, -2.5, 12.45], [-0.0, 5.0, 12.45], [-5.78, -3.34, 13.68], [-5.78, -1.68, 14.71], [-7.21, 5.85, 14.71], [-4.35, 5.85, 14.71], [-0.0, 3.34, 14.95], [0.0, 0.0, 16.15], [-0.0, 1.64, 17.01], [-7.2, -0.82, 17.01], [-1.47, 4.18, 17.01], [-5.78, -3.34, 17.54], [-0.0, 3.34, 19.15], [-5.78, -1.64, 19.68], [-7.24, -4.18, 19.68], [-4.31, 5.83, 19.68], [0.0, 0.0, 20.53], [-5.78, -3.34, 21.74], [-0.0, 1.68, 21.98], [-7.24, -0.84, 21.98], [-1.43, 4.16, 21.98], [-0.0, 3.34, 23.01], [0.0, 0.0, 24.24], [-1.44, 2.5, 24.24], [-7.22, -2.5, 24.24], [-0.0, 5.0, 24.24], [-5.78, 6.67, 25.39], [-5.78, -1.67, 26.53], [-7.2, 5.84, 26.59], [-4.34, 5.84, 26.56], [-0.01, 3.34, 26.57], [-8.67, -5.0, 27.79], [-8.65, -3.41, 29.06], [-7.2, -0.83, 28.8], [-1.46, 4.18, 28.85], [-5.8, -3.33, 28.94], [-2.89, -1.66, 7.55], [-8.67, 3.37, 7.87], [-1.48, 5.83, 7.87], [-7.2, 0.81, 7.87], [-2.89, 5.01, 8.72], [-0.0, 6.67, 9.88], [-2.89, 6.71, 10.19], [-1.47, 9.16, 10.19], [-4.3, -0.85, 10.18], [-2.89, -1.67, 11.23], [-2.89, 5.0, 12.45], [-4.33, 7.51, 12.45], [-1.44, 7.51, 12.45], [-2.89, -0.0, 12.45], [-8.67, 1.67, 13.68], [-0.0, 8.32, 14.71], [-1.43, 5.85, 14.71], [-7.24, 0.84, 14.71], [-2.89, 8.34, 14.95], [-2.89, 5.0, 16.15], [-2.89, 6.65, 17.01], [-1.42, 9.19, 17.01], [-4.36, -0.82, 17.01], [-8.67, 1.67, 17.54], [-2.89, 8.34, 19.15], [-0.0, 8.37, 19.68], [-1.47, 5.83, 19.68], [-7.2, 0.82, 19.68], [-2.89, 5.0, 20.53], [-8.67, 1.67, 21.74], [-2.89, 6.69, 21.98], [-1.46, 9.17, 21.98], [-4.32, -0.84, 21.98], [-2.89, 8.34, 23.01], [-2.89, 5.0, 24.24], [-4.33, 7.51, 24.24], [-1.44, 7.51, 24.24], [-2.89, -0.0, 24.24], [-0.0, 6.67, 25.39], [-0.0, 8.32, 26.59], [-1.44, 5.84, 26.56], [-7.23, 0.83, 26.54], [-2.89, 8.33, 26.57], [-2.89, 5.01, 27.82], [-2.89, 6.66, 28.85], [-1.39, -0.78, 29.06], [-4.35, -0.82, 28.8], [-8.65, 1.68, 28.94], [-2.9, 5.0, 42.85], [-1.45, 2.49, 41.68], [-4.34, 2.49, 40.89], [-2.9, 5.0, 39.76], [-1.45, 2.49, 38.56], [-4.34, 2.49, 37.57], [-2.89, 5.0, 36.48], [-1.46, 2.52, 35.41], [-4.25, 2.45, 34.19], [-2.9, 4.99, 33.2], [-1.73, 2.3, 32.36], [-5.7, 3.25, 30.21], [-2.9, -0.01, 42.85], [-1.45, 7.5, 41.68], [-4.34, 7.5, 40.89], [-2.9, -0.01, 39.76], [-1.45, 7.5, 38.56], [-4.34, 7.5, 37.57], [-2.89, -0.01, 36.48], [-1.48, 7.48, 35.41], [-4.42, 7.44, 34.19], [-2.87, -0.2, 33.26], [-1.15, 7.34, 32.37], [-3.0, -1.69, 30.21], [-7.23, 2.49, 42.85], [-5.78, -0.01, 41.68], [-0.0, 4.99, 40.89], [-7.23, 2.49, 39.76], [-5.78, -0.01, 38.56], [-0.01, 5.0, 37.57], [-7.23, 2.49, 36.48], [-5.78, -0.01, 35.34], [-0.01, 5.09, 34.2], [-7.08, 2.6, 33.26], [-5.78, 0.0, 31.95], [-8.63, -1.56, 30.21], [-7.23, -2.51, 42.85], [-5.78, 4.99, 41.68], [-0.0, 10.0, 40.89], [-7.23, -2.51, 39.76], [-5.78, 4.99, 38.56], [-0.01, 10.0, 37.57], [-7.23, -2.51, 36.48], [-5.76, 4.99, 35.42], [-0.0, 10.0, 34.31], [-7.41, -2.43, 33.26], [-5.81, 5.34, 32.37], [-0.0, 10.01, 30.85]], "relaxed_positions_A": [[-5.78, 3.34, 7.55], [-2.89, 3.37, 7.87], [-4.37, 0.82, 7.87], [-1.42, 0.81, 7.87], [-5.78, 0.0, 8.72], [-2.89, 1.67, 9.88], [-5.78, 1.7, 10.19], [-4.36, 4.15, 10.19], [-7.19, 4.15, 10.18], [-5.78, 3.34, 11.23], [-5.78, 0.0, 12.45], [-7.22, 2.5, 12.45], [-4.33, 2.5, 12.45], [-5.78, 5.0, 12.45], [-2.89, 1.67, 13.68], [-2.89, 3.32, 14.71], [-4.32, 0.84, 14.71], [-1.46, 0.84, 14.71], [-5.78, 3.34, 14.95], [-5.78, 0.0, 16.15], [-5.78, 1.64, 17.01], [-4.31, 4.18, 17.01], [-7.24, 4.18, 17.01], [-2.89, 1.67, 17.54], [-5.78, 3.34, 19.15], [-2.89, 3.36, 19.68], [-4.36, 0.82, 19.68], [-1.42, 0.82, 19.68], [-5.78, 0.0, 20.53], [-2.89, 1.67, 21.74], [-5.78, 1.68, 21.98], [-4.35, 4.16, 21.98], [-7.21, 4.16, 21.98], [-5.78, 3.34, 23.01], [-5.78, 0.0, 24.24], [-7.22, 2.5, 24.24], [-4.33, 2.5, 24.24], [-5.78, 5.0, 24.24], [-2.89, 1.67, 25.39], [-2.89, 3.34, 26.56], [-4.34, 0.84, 26.54], [-1.45, 0.84, 26.6], [-5.77, 3.34, 26.57], [-5.78, 0.0, 27.75], [-5.79, 1.65, 28.81], [-4.33, 4.16, 28.86], [-7.32, 4.2, 29.08], [-2.9, 1.68, 28.89], [-8.67, -1.66, 7.55], [-5.78, -1.63, 7.87], [-7.26, -4.18, 7.87], [-4.31, 5.81, 7.87], [-0.0, 0.0, 8.72], [-5.78, -3.34, 9.88], [-0.0, 1.7, 10.19], [-7.25, -0.85, 10.19], [-1.41, 4.15, 10.18], [-0.0, 3.34, 11.23], [0.0, 0.0, 12.45], [-1.44, 2.5, 12.45], [-7.22, -2.5, 12.45], [0.0, 5.0, 12.45], [-5.78, -3.34, 13.68], [-5.78, -1.68, 14.71], [-7.21, 5.85, 14.71], [-4.35, 5.85, 14.71], [0.0, 3.34, 14.95], [0.0, 0.0, 16.15], [0.0, 1.64, 17.01], [-7.2, -0.82, 17.01], [-1.47, 4.18, 17.01], [-5.78, -3.34, 17.54], [0.0, 3.34, 19.15], [-5.78, -1.64, 19.68], [-7.24, -4.18, 19.68], [-4.31, 5.83, 19.68], [0.0, 0.0, 20.53], [-5.78, -3.34, 21.74], [0.0, 1.68, 21.98], [-7.24, -0.84, 21.98], [-1.43, 4.16, 21.98], [0.0, 3.34, 23.01], [0.0, 0.0, 24.24], [-1.44, 2.5, 24.24], [-7.22, -2.5, 24.24], [0.0, 5.0, 24.24], [-5.78, 6.67, 25.39], [-5.77, -1.67, 26.54], [-7.21, 5.84, 26.6], [-4.33, 5.84, 26.57], [-0.01, 3.35, 26.57], [-8.67, -5.0, 27.76], [-8.65, -3.43, 29.08], [-7.21, -0.83, 28.81], [-1.44, 4.18, 28.86], [-5.76, -3.34, 28.89], [-2.89, -1.66, 7.55], [-8.67, 3.37, 7.87], [-1.48, 5.83, 7.87], [-7.2, 0.81, 7.87], [-2.89, 5.01, 8.72], [-0.0, 6.67, 9.88], [-2.89, 6.71, 10.19], [-1.47, 9.16, 10.19], [-4.3, -0.85, 10.18], [-2.89, -1.67, 11.23], [-2.89, 5.0, 12.45], [-4.33, 7.51, 12.45], [-1.44, 7.51, 12.45], [-2.89, 0.0, 12.45], [-8.67, 1.67, 13.68], [0.0, 8.32, 14.71], [-1.43, 5.85, 14.71], [-7.24, 0.84, 14.71], [-2.89, 8.34, 14.95], [-2.89, 5.0, 16.15], [-2.89, 6.65, 17.01], [-1.42, 9.19, 17.01], [-4.36, -0.82, 17.01], [-8.67, 1.67, 17.54], [-2.89, 8.34, 19.15], [0.0, 8.37, 19.68], [-1.47, 5.83, 19.68], [-7.2, 0.82, 19.68], [-2.89, 5.0, 20.53], [-8.67, 1.67, 21.74], [-2.89, 6.69, 21.98], [-1.46, 9.17, 21.98], [-4.32, -0.84, 21.98], [-2.89, 8.34, 23.01], [-2.89, 5.0, 24.24], [-4.33, 7.51, 24.24], [-1.44, 7.51, 24.24], [-2.89, 0.0, 24.24], [-0.0, 6.68, 25.39], [-0.0, 8.33, 26.6], [-1.45, 5.84, 26.57], [-7.23, 0.83, 26.54], [-2.9, 8.33, 26.57], [-2.89, 5.01, 27.81], [-2.91, 6.67, 28.86], [-1.38, -0.77, 29.08], [-4.34, -0.82, 28.81], [-8.68, 1.65, 28.89], [-2.9, 4.99, 43.01], [-1.45, 2.49, 41.84], [-4.34, 2.48, 41.05], [-2.89, 4.99, 39.92], [-1.45, 2.49, 38.72], [-4.34, 2.49, 37.73], [-2.89, 4.99, 36.64], [-1.43, 2.52, 35.58], [-4.22, 2.45, 34.38], [-2.89, 5.0, 33.38], [-1.74, 2.29, 32.44], [-5.74, 3.26, 30.16], [-2.9, -0.02, 43.01], [-1.45, 7.49, 41.84], [-4.34, 7.49, 41.05], [-2.89, -0.01, 39.92], [-1.45, 7.49, 38.72], [-4.34, 7.49, 37.73], [-2.89, -0.02, 36.64], [-1.48, 7.5, 35.58], [-4.44, 7.42, 34.41], [-2.89, -0.23, 33.42], [-1.12, 7.34, 32.43], [-2.98, -1.66, 30.16], [-7.23, 2.49, 43.01], [-5.78, -0.02, 41.84], [-0.0, 4.99, 41.05], [-7.23, 2.49, 39.92], [-5.78, -0.02, 38.72], [-0.0, 4.99, 37.73], [-7.23, 2.49, 36.64], [-5.78, -0.01, 35.51], [-0.02, 5.12, 34.4], [-7.02, 2.6, 33.42], [-5.78, -0.01, 32.06], [-8.62, -1.59, 30.16], [-7.23, -2.52, 43.01], [-5.78, 4.99, 41.84], [-0.0, 9.99, 41.05], [-7.23, -2.52, 39.92], [-5.78, 4.99, 38.72], [-0.0, 9.99, 37.73], [-7.23, -2.52, 36.64], [-5.75, 4.96, 35.58], [0.01, 10.0, 34.42], [-7.42, -2.39, 33.42], [-5.82, 5.34, 32.45], [-0.0, 10.01, 30.84]], "largest_force_eV_per_A": 0.077}, "notes_on_the_results": {"warnings": ["The joined cell has rearranged, moving an atom of Lu in LuMg by 1.9 Å, and another search could end elsewhere.", "The crystals have begun to react or mix, and the values include that. These atoms have lost at least half of their shortest bonds to their own crystal, and are bonded to the other: 3 Lu of LuMg (from Mg to O)."]}, "run_times": ["structure search with the learned potential PET-MAD and D3 (192 atoms): 798 s on 16 vCPUs (AMD EPYC).", "r²SCAN+rVV10 potentials and edges of a bulk crystal in our DFT code (24 atoms): 6 s on 16 vCPUs (AMD EPYC).", "HSE06 band edges of a bulk crystal in our DFT code (24 atoms): 8 s on 60 vCPUs (AMD EPYC).", "r²SCAN+rVV10 relaxation of a slab in our DFT code, 5 runs (48 to 192 atoms): 75 to 4,565 s each on 16 vCPUs (AMD EPYC, Intel Xeon).", "r²SCAN+rVV10 single point of a slab in our DFT code, 2 runs (192 atoms): 1,588 to 1,970 s each on 60 vCPUs (Intel Xeon).", "r²SCAN+rVV10 relaxation of a slab in our DFT code (144 atoms): 162 s on 16 vCPUs (AMD EPYC).", "r²SCAN+rVV10 single point of a slab in our DFT code (144 atoms): 393 s on 16 vCPUs (Intel Xeon).", "r²SCAN+rVV10 single point of a slab in our DFT code, 2 runs (48 atoms): 87 to 102 s each on 16 vCPUs (AMD EPYC)."]}